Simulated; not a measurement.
{"series": "Adsorption of the methylaluminium chlorides on hydroxylated bixbyite In₂O₃(111), with 3.4 bridging OH per nm², beyond DFT", "what_changes": "the number of Cl", "about": "These values are gathered from the members' own records, and the series may have further members that aren't given here. A pair of members is compared in the methods that have both. The methods disagree on it if two put it in opposite orders, each by more than any stated margin, and it's otherwise too close to tell if one is within that margin. Signs are counted likewise. A percentage is null where the mean size is within the margin. Agreement between methods doesn't show that they're right.", "quantities": [{"quantity": "adsorption energy, in eV", "methods_and_checks": ["Plane-wave PAW DFT, with one adsorbate in a periodic slab's cell. A learned potential proposed the poses, r²SCAN+rVV10 relaxed the best, and the other functionals took its lowest structure, which they relaxed again on metals and left as it was elsewhere, so another form may be lower in them. Each value is for the lowest structure found in which the adsorbate stays whole, counted from the clean slab and the free adsorbate, and is negative for binding. A member that reacted in every start, or in effect in its lowest structure, is missing. Reactions weren't searched for and no barrier was calculated, so a member with no remark on a lower product may be only metastable too. Members can also differ in their cell, as each one's coverage shows, and unlike surfaces in their slab's thickness and in how fully they're ended. The methods beyond DFT are single points on r²SCAN+rVV10's structures. The RPA takes the whole slab and PBEsol's orbitals, and rSE adds renormalised single excitations. A CCSD(T)-corrected value is RPA+rSE's on the slab, or failing that r²SCAN+rVV10's, plus CCSD(T)'s difference from it on a capped cluster."], "members": [{"member": "AlMe3", "note": "0.6 per nm²; Al bonded to the surface's O at 1.84 Å; counted from the monomer, though its vapour can be largely dimers; the search also met a lower product of a reaction, at -2.59 eV in r²SCAN+rVV10; that product may have a partly filled band, so its energy may depend more than usual on the coverage; in r²SCAN+rVV10 its class is unchecked against measurements; its own record has a doubt; in RPA+rSE its class is unchecked against measurements", "RPA+rSE": -2.0, "RPA": -1.81, "r²SCAN+rVV10": -2.19, "rev-vdW-DF2": -1.73, "RPBE-D3": -1.59, "HSE06-D3": -2.24, "ωB97M-V": -2.2}, {"member": "AlMe2Cl", "note": "0.6 per nm²; Al bonded to the surface's O at 1.81 Å; counted from the monomer, though its vapour can be largely dimers; the search also met a lower product of a reaction, at -2.85 eV in r²SCAN+rVV10; that product may have a partly filled band, so its energy may depend more than usual on the coverage; in r²SCAN+rVV10 its class is unchecked against measurements; its own record has a doubt; in RPA+rSE its class is unchecked against measurements", "RPA+rSE": -2.54, "RPA": -2.38, "r²SCAN+rVV10": -2.72, "rev-vdW-DF2": -2.28, "RPBE-D3": -2.12, "HSE06-D3": -2.82, "ωB97M-V": -2.76}, {"member": "AlCl3", "note": "0.6 per nm²; Al bonded to the surface's O at 1.76 Å, hydrogen-bonded; counted from the monomer, though its vapour can be largely dimers; the search also met a lower product of a reaction, at -3.80 eV in r²SCAN+rVV10; in r²SCAN+rVV10 its class is unchecked against measurements; in RPA+rSE its class is unchecked against measurements", "RPA+rSE": -3.06, "RPA": -2.93, "r²SCAN+rVV10": -3.27, "rev-vdW-DF2": -2.82, "RPBE-D3": -2.66, "HSE06-D3": -3.43, "ωB97M-V": -3.32}], "agreement": {"margin": 0.05, "all methods": {"on_each_member's_sign": {"agree": 3, "disagree": 0}, "on_each_pair's_order": {"agree": 3, "disagree": 0}}, "RPA against RPA+rSE": {"on_each_member's_sign": {"agree": 3, "disagree": 0}, "on_each_pair's_order": {"agree": 3, "disagree": 0}, "mean_difference": 0.16, "mean_absolute_difference_as_percent_of_the_mean_size": 6.3, "mean_absolute_difference_in_changes_between_members_as_percent_of_their_mean_size": 5.7}, "r²SCAN+rVV10 against RPA+rSE": {"on_each_member's_sign": {"agree": 3, "disagree": 0}, "on_each_pair's_order": {"agree": 3, "disagree": 0}, "mean_difference": -0.193, "mean_absolute_difference_as_percent_of_the_mean_size": 7.6, "mean_absolute_difference_in_changes_between_members_as_percent_of_their_mean_size": 2.8}, "rev-vdW-DF2 against RPA+rSE": {"on_each_member's_sign": {"agree": 3, "disagree": 0}, "on_each_pair's_order": {"agree": 3, "disagree": 0}, "mean_difference": 0.257, "mean_absolute_difference_as_percent_of_the_mean_size": 10.1, "mean_absolute_difference_in_changes_between_members_as_percent_of_their_mean_size": 2.8}, "RPBE-D3 against RPA+rSE": {"on_each_member's_sign": {"agree": 3, "disagree": 0}, "on_each_pair's_order": {"agree": 3, "disagree": 0}, "mean_difference": 0.41, "mean_absolute_difference_as_percent_of_the_mean_size": 16.2, "mean_absolute_difference_in_changes_between_members_as_percent_of_their_mean_size": 1.9}, "HSE06-D3 against RPA+rSE": {"on_each_member's_sign": {"agree": 3, "disagree": 0}, "on_each_pair's_order": {"agree": 3, "disagree": 0}, "mean_difference": -0.297, "mean_absolute_difference_as_percent_of_the_mean_size": 11.7, "mean_absolute_difference_in_changes_between_members_as_percent_of_their_mean_size": 12.3}, "ωB97M-V against RPA+rSE": {"on_each_member's_sign": {"agree": 3, "disagree": 0}, "on_each_pair's_order": {"agree": 3, "disagree": 0}, "mean_difference": -0.227, "mean_absolute_difference_as_percent_of_the_mean_size": 8.9, "mean_absolute_difference_in_changes_between_members_as_percent_of_their_mean_size": 5.7}}}]}